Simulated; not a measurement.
{"formula": "Sr6ZnGa3", "space_group": "P2_1/m", "property": "Bader charges", "method": {"name": "r²SCAN, with Bader's analysis of the density", "program": "our DFT code", "known_error": "In our tests on over 100 crystals, our DFT code's and VASP's mean charges of an element differed by 0.01 e in the median, and by about 0.3 e at most, in perchlorates, where our DFT code's match a calculation with all the electrons."}, "notes": ["Sites are numbered by element in the order of the structure's list, and are given only where an element's atoms differ by 0.05 e or more.", "A Bader charge is not an oxidation state: in a salt it's usually smaller, and in an alloy it also counts how the atoms share the space.", "Our own script averages the atoms' charges, and gives any maximum of the density on a bond between two like atoms of a non-metal or metalloid to those atoms.", "Electrons between the atoms, as in an electride, count as an atom's unless the density has a maximum there."], "caution": "The crystal's structure or ground state is in some doubt; see the notes after the results.", "values": {"mean_charges_e": {"Sr": 1.19, "Zn": -1.98, "Ga": -1.72}, "charges_of_unlike_sites_e": {"Sr1": 1.24, "Sr2": 1.23, "Sr3": 1.2, "Sr4": 1.16, "Sr5": 1.15, "Sr6": 1.15, "Ga1": -1.32, "Ga2": -2.38, "Ga3": -1.45}, "mean_basin_volumes_Å3": {"Sr": 26.5, "Zn": 58.8, "Ga": 46.9}}, "structure": {"cell": {"a": 11.386, "b": 4.406, "c": 14.999, "beta": 107.5}, "sites": [["Sr", "2e", -0.005, 0.25, 0.3827], ["Sr", "2e", 0.2133, 0.25, 1.0182], ["Sr", "2e", 0.3933, 0.25, 0.3732], ["Sr", "2e", 0.3087, 0.25, 0.619], ["Sr", "2e", 0.5903, 0.25, 0.1354], ["Sr", "2e", 0.8881, 0.25, 0.7897], ["Zn", "2e", 0.5972, 0.25, 0.8041], ["Ga", "2e", 0.1766, 0.25, 0.7872], ["Ga", "2e", 0.7709, 0.25, 0.5468], ["Ga", "2e", 0.8894, 0.25, 0.1514]], "relaxed_in": "r²SCAN", "starting_structure": "a guess, made by putting other elements into a known structure and scaling its cell"}, "ground_state": {"method": "r²SCAN", "program": "our DFT code", "energy_above_hull_meV_per_atom": 62, "magnetic_order": "none"}, "notes_on_the_results": {"notes": ["The remaining notes are on the crystal's structure and ground state.", "The crystal's relaxation moved far from the starting structure."]}, "run_times": {"this_property": ["Our DFT code, r²SCAN single point with Bader charges (20 atoms, 140 k-points): 33 s on 16 vCPUs (AMD EPYC)."]}}